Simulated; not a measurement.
{"reaction": "AlF3 + Al(C2H5)3 → Al(C2H5)F2 + Al(C2H5)2F", "what": "Exchange of ligands in the gas: F on Al changes places with C2H5 on the Al of Al(C2H5)3.", "about": "One reaction of two uncharged molecules in the gas. The first is a precursor for atomic layer or chemical vapour deposition, a fragment of one or the product of its earlier exchanges, and the other a co-reactant, etchant, by-product or radical that it may meet. Such reactions run where doses overlap, and are only analogues of those on a surface. The reaction was listed by rule, so the same pair may react faster in another way, and its molecules may never have been made. Each is taken as a monomer, though some, such as BH3 and many of Al's, dimerise. Formulas show which atoms are joined, and no multiple bonds.", "method": {"program": "PySCF 2.15.1, in Gaussian basis sets with density fitting. Elements beyond Kr have scalar-relativistic core potentials, and lighter ones no relativity.", "search": "The learned potential OrbMol-v2 searched each molecule's shapes, conformers and spins. It sought the path from random guesses with the bonds half made, and by drawing the free molecules together, and followed each saddle down on both sides. Isomers of one complex are taken to interconvert freely.", "structures": "The lowest few forms of each molecule and the lowest path's saddles were relaxed in ωB97X-D3(BJ), in def2-TZVP with def2-SVP on C and H. So were that path's intermediates, and the reactants' complex and the deepest one where the potential binds them by over 34 kJ/mol, in one whole spin. That functional also gave the harmonic vibrations (by finite differences), the dipoles, the Mayer bond orders and the Hirshfeld charges, whose free atoms are spherical, spin-restricted Hartree–Fock ones.", "energies": "Single points on those structures in def2-TZVPD, with no counterpoise correction. ωB97M-V is the main method, and each molecule has the spin that is lowest in it. Open shells are unrestricted, and so is a singlet saddle, pair's complex or molecule with a partly filled d shell, where ωB97X-D3(BJ) finds that lower. Those states were tested for stability only in that functional, from which the others start. The d⁰ molecules of Cr, Ru and Os were tested too, unless a doubt says otherwise, but are taken as open shells only where all four functionals prefer that by 8 kJ/mol or more, since exact exchange favours it. Other singlet molecules are restricted and untested. r²SCAN has no exact exchange, and usually puts barriers too low. Spin–orbit coupling is left out, but for the levels of free O, OH and halogen atoms, which are from separate first-order PBE0 runs in our DFT code.", "CCSD(T)": "On restricted Hartree–Fock orbitals with a frozen core, in def2-TZVPP, plus MP2's change on going to def2-QZVPP. It isn't extrapolated to a complete basis. Transition metals' outer s and p shells, and the d shells of Ga to Br and In to I, are correlated in these valence bases with no counterpoise correction, which overbinds their saddles and complexes (by up to 26 kJ/mol, or 39%, in a few tests in MP2).", "thermal_terms": "Ideal gases at 1 bar, of rigid rotors with unscaled harmonic vibrations, each in one conformer. The entropy of modes under about 100 cm⁻¹ is damped by Grimme's formula. All the methods share these terms.", "rates": "Transition-state theory from the free reactants over each saddle, with Eckart's tunnelling. That is in series with their meeting, as hard spheres 5 Å across, and with the products' parting, by detailed balance with such a meeting (or for a single product, with its falling apart at kT/h). They're forward rates, in the limit of high pressure, with any complex in a steady state. An error of 10 kJ/mol changes one eightfold at 300 °C. The shared entropies' error can be tenfold too, and isn't in the spread."}, "known_errors": ["Against measurements on small molecules, ωB97M-V missed three of our five marks. Its reaction enthalpies are off by 7 kJ/mol on average (8%) in 27 cases with no transition metal, which passed, and by 20 (24%) in 14 with one, which missed. Its 16 rates of abstraction are off threefold on average, which passed. Its 12 other rates are off twentyfold, and their changes between like cases by 106%, which missed. The worst are its only two of transition metals: Ti(NMe2)4 with NH3 is ten million times too slow, for no known reason, and Fe(CO)4 with H2, which changes spin, 20,000 times too fast. Its 20 activation energies are off by 7 kJ/mol (42%), which missed. In that order CCSD(T), which lacks that Ti case, is off by 6%, 16%, elevenfold, eightfold and 21%. Four more cases have no calculated rate. Nearly all the rates are of silanes and germanes, and none is of Mo, W, Ru, Rh or Ir, nor of an exchange between centres, a silylation, an addition to an oxo or a transfer of O.", "In 47 random cases with a rate, most of them small, a separate search from other random starts gave one over ten times higher in 1 (2%), by 300,000 times, and over ten times lower in 2.", "DFT refines only the potential's lowest saddle for a stage, unless that fails. "], "molecules": {"AlF3": {"spin": "singlet", "reacting_bonds": ["Al–F 1.64 Å, order 1.15"], "charges_e": ["Al +0.86"], "dipole_D": 0.0, "symmetry_number": 6}, "Al(C2H5)3": {"spin": "singlet", "reacting_bonds": ["Al–C 1.96 Å, order 1.03"], "charges_e": ["Al +0.57"], "dipole_D": 0.0, "symmetry_number": 3}, "Al(C2H5)F2": {"spin": "singlet", "reacting_bonds": ["Al–C 1.93 Å, order 1.09"], "charges_e": ["Al +0.72"], "dipole_D": 2.34, "symmetry_number": 1}, "Al(C2H5)2F": {"spin": "singlet", "reacting_bonds": ["Al–F 1.67 Å, order 1.06"], "charges_e": ["Al +0.63"], "dipole_D": 1.93, "symmetry_number": 1}}, "reaction_enthalpy_at_298_K_kJ_mol": {"ωB97M-V": -38.2, "PW6B95-D3(BJ)": -39.2, "PBE0-D3(BJ)": -37.7, "r²SCAN-D4": -36.5, "CCSD(T)": -31.3, "range": "7.9 kJ/mol, 22% of their mean size", "signs": "agree"}, "of_which_zero_point_kJ_mol": 1.8, "reaction_entropy_at_298_K_J_mol_K": 25.4, "ωB97M-V_reaction_free_energy_at_1_bar_kJ_mol": {"100 °C": -47.8, "200 °C": -50.4, "300 °C": -53.0, "400 °C": -55.6}, "paths": [{"whole_spin": "singlet", "tries": 88, "path": "The lowest found. A lower one may exist.", "stages": [{"no_barrier": "On the potential the free reactants can fall together into an intermediate with both the old and the new bonds with no barrier. ωB97X-D3(BJ) single points at 24 places on that approach, from +5 to -189 kJ/mol over those molecules in their lowest spins, show none over 4 kJ/mol, though one between two of them wouldn't show, and that functional and basis tend to bind more than ωB97M-V does."}, {"no_barrier": "On the potential the free products can fall together into an intermediate with both the old and the new bonds with no barrier. ωB97X-D3(BJ) single points at 22 places on that approach, from +3 to -154 kJ/mol over those molecules in their lowest spins, show none over 4 kJ/mol, though one between two of them wouldn't show, and that functional and basis tend to bind more than ωB97M-V does."}], "lowest_complexes_found": [{"what": "the products' complex", "enthalpy_over_the_free_reactants_at_298_K_kJ_mol": {"ωB97M-V": -228.4, "PW6B95-D3(BJ)": -232.2, "PBE0-D3(BJ)": -224.6, "r²SCAN-D4": -232.7, "range": "8.1 kJ/mol, 4% of their mean size", "signs": "agree"}, "entropy_at_298_K_J_mol_K": -174.0, "parting": ["Al–F 1.81 Å, order 0.61", "Al–C 4.18 Å, order 0.00"], "forming": ["Al–C 1.93 Å, order 1.11", "Al–F 1.86 Å, order 0.53"], "other_bonds_between_the_two": ["F–Al 1.86 Å, order 0.53"], "charge_on_the_first_reactants_atoms_e": -0.08}, {"what": "an intermediate with both the old and the new bonds", "enthalpy_over_the_free_reactants_at_298_K_kJ_mol": {"ωB97M-V": -162.0, "PW6B95-D3(BJ)": -168.2, "PBE0-D3(BJ)": -163.1, "r²SCAN-D4": -170.3, "range": "8.3 kJ/mol, 5% of their mean size", "signs": "agree"}, "entropy_at_298_K_J_mol_K": -178.8, "parting": ["Al–F 1.79 Å, order 0.63", "Al–C 2.22 Å, order 0.51"], "forming": ["Al–C 2.04 Å, order 0.72", "Al–F 1.84 Å, order 0.53"], "other_bonds_between_the_two": ["Al–Al 2.66 Å, order 0.14"], "charge_on_the_first_reactants_atoms_e": -0.21}]}], "rates": {"no_saddle": "The methods enter only by the reaction's free energy, so their agreement says nothing of the rate's error.", "°C": [100, 200, 300, 400], "log10_rate_constant_cm3_per_molecule_and_s": {"hard spheres": [-9.5, -9.4, -9.4, -9.4]}, "ωB97M-V_log10_chance_per_collision": [0.0, 0.0, 0.0, 0.0], "ωB97M-V_limited_at_300_°C_by": "the reactants' meeting, so this is only a ceiling, and the need to line up can make the real rate far lower"}, "doubts": ["Some of these results are doubtful; see the notes after them."], "notes_on_the_results": {"doubts": ["At 100 °C and 1 bar a complex's free energy in ωB97M-V is 115 kJ/mol under both the free reactants' and the products'. So once collisions have cooled it the pair can be held there, and the products may come far more slowly than this rate, which counts only free reactants."]}, "run_times": ["search over shapes, conformers and spins, with the learned potential OrbMol-v2, 4 runs (4 to 22 atoms): 13 to 98 s each on 4 vCPUs (AMD EPYC, Intel Xeon).", "ωB97X-D3(BJ) relaxations and vibrations, and single points in four functionals, in PySCF (4 atoms): 55 s on 4 vCPUs (AMD EPYC).", "ωB97X-D3(BJ) relaxations and vibrations, and single points in four functionals, in PySCF, 3 runs (10 to 22 atoms): 126 to 856 s each on 8 vCPUs (AMD EPYC, Intel Xeon).", "search for a reaction's path, with the learned potential OrbMol-v2 (26 atoms): 907 s on 16 vCPUs (AMD EPYC).", "ωB97X-D3(BJ) single points along a path, in PySCF, 2 runs (26 atoms): 504 to 570 s each on 16 vCPUs (AMD EPYC).", "ωB97X-D3(BJ) relaxation of a complex, its vibrations, and single points in four functionals, in PySCF, 2 runs (26 atoms): 1,546 to 1,989 s each on 16 vCPUs (AMD EPYC, Intel Xeon).", "CCSD(T) in a triple-zeta basis, and MP2 in that and a quadruple-zeta one, in PySCF (4 atoms): 43 s on 4 vCPUs (AMD EPYC).", "CCSD(T) in a triple-zeta basis, and MP2 in that and a quadruple-zeta one, in PySCF (22 atoms): 1,993 s on 32 vCPUs (AMD EPYC).", "CCSD(T) in a triple-zeta basis, and MP2 in that and a quadruple-zeta one, in PySCF (10 atoms): 226 s on 8 vCPUs (AMD EPYC).", "CCSD(T) in a triple-zeta basis, and MP2 in that and a quadruple-zeta one, in PySCF (16 atoms): 998 s on 16 vCPUs (AMD EPYC)."]}